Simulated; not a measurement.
{"reaction": "NbI5 + Si2H6 → NbHI4 + SiH3SiH2I", "what": "Exchange of ligands in the gas: I on Nb changes places with H on the Si of Si2H6.", "about": "One reaction of two uncharged molecules in the gas. The first is a precursor for atomic layer or chemical vapour deposition, a fragment of one or the product of its earlier exchanges, and the other a co-reactant, etchant, by-product or radical that it may meet. Such reactions run where doses overlap, and are only analogues of those on a surface. The reaction was listed by rule, so the same pair may react faster in another way, and its molecules may never have been made. Each is taken as a monomer, though some, such as BH3 and many of Al's, dimerise. Formulas show which atoms are joined, and no multiple bonds.", "method": {"program": "PySCF 2.15.1, in Gaussian basis sets with density fitting. Elements beyond Kr have scalar-relativistic core potentials, and lighter ones no relativity.", "search": "The learned potential OrbMol-v2 searched each molecule's shapes, conformers and spins. It sought the path from random guesses with the bonds half made, and by drawing the free molecules together, and followed each saddle down on both sides. Isomers of one complex are taken to interconvert freely.", "structures": "The lowest few forms of each molecule and the lowest path's saddles were relaxed in ωB97X-D3(BJ), in def2-TZVP with def2-SVP on C and H. So were that path's intermediates, and the reactants' complex and the deepest one where the potential binds them by over 34 kJ/mol, in one whole spin. That functional also gave the harmonic vibrations (by finite differences), the dipoles, the Mayer bond orders and the Hirshfeld charges, whose free atoms are spherical, spin-restricted Hartree–Fock ones.", "energies": "Single points on those structures in def2-TZVPD, with no counterpoise correction. ωB97M-V is the main method, and each molecule has the spin that is lowest in it. Open shells are unrestricted, and so is a singlet saddle, pair's complex or molecule with a partly filled d shell, where ωB97X-D3(BJ) finds that lower. Those states were tested for stability only in that functional, from which the others start. The d⁰ molecules of Cr, Ru and Os were tested too, unless a doubt says otherwise, but are taken as open shells only where all four functionals prefer that by 8 kJ/mol or more, since exact exchange favours it. Other singlet molecules are restricted and untested. r²SCAN has no exact exchange, and usually puts barriers too low. Spin–orbit coupling is left out, but for the levels of free O, OH and halogen atoms, which are from separate first-order PBE0 runs in our DFT code.", "CCSD(T)": "On restricted Hartree–Fock orbitals with a frozen core, in def2-TZVPP, plus MP2's change on going to def2-QZVPP. It isn't extrapolated to a complete basis. Transition metals' outer s and p shells, and the d shells of Ga to Br and In to I, are correlated in these valence bases with no counterpoise correction, which overbinds their saddles and complexes (by up to 26 kJ/mol, or 39%, in a few tests in MP2).", "thermal_terms": "Ideal gases at 1 bar, of rigid rotors with unscaled harmonic vibrations, each in one conformer. The entropy of modes under about 100 cm⁻¹ is damped by Grimme's formula. All the methods share these terms.", "rates": "Transition-state theory from the free reactants over each saddle, with Eckart's tunnelling. That is in series with their meeting, as hard spheres 5 Å across, and with the products' parting, by detailed balance with such a meeting (or for a single product, with its falling apart at kT/h). They're forward rates, in the limit of high pressure, with any complex in a steady state. An error of 10 kJ/mol changes one eightfold at 300 °C. The shared entropies' error can be tenfold too, and isn't in the spread."}, "known_errors": ["Against measurements on small molecules, ωB97M-V missed three of our five marks. Its reaction enthalpies are off by 7 kJ/mol on average (8%) in 27 cases with no transition metal, which passed, and by 20 (24%) in 14 with one, which missed. Its 16 rates of abstraction are off threefold on average, which passed. Its 12 other rates are off twentyfold, and their changes between like cases by 106%, which missed. The worst are its only two of transition metals: Ti(NMe2)4 with NH3 is ten million times too slow, for no known reason, and Fe(CO)4 with H2, which changes spin, 20,000 times too fast. Its 20 activation energies are off by 7 kJ/mol (42%), which missed. In that order CCSD(T), which lacks that Ti case, is off by 6%, 16%, elevenfold, eightfold and 21%. Four more cases have no calculated rate. Nearly all the rates are of silanes and germanes, and none is of Mo, W, Ru, Rh or Ir, nor of an exchange between centres, a silylation, an addition to an oxo or a transfer of O.", "In 47 random cases with a rate, most of them small, a separate search from other random starts gave one over ten times higher in 1 (2%), by 300,000 times, and over ten times lower in 2.", "DFT refines only the potential's lowest saddle for a stage, unless that fails. "], "molecules": {"NbI5": {"spin": "singlet", "reacting_bonds": ["Nb–I 2.60 Å, order 1.27"], "charges_e": ["Nb +0.46"], "dipole_D": 0.14, "symmetry_number": 6}, "Si2H6": {"spin": "singlet", "reacting_bonds": ["Si–H 1.49 Å, order 0.95"], "charges_e": ["Si +0.20"], "dipole_D": 0.0, "symmetry_number": 6}, "NbHI4": {"spin": "singlet", "reacting_bonds": ["Nb–H 1.69 Å, order 0.92"], "charges_e": ["Nb +0.45"], "dipole_D": 0.61, "symmetry_number": 2}, "SiH3SiH2I": {"spin": "singlet", "reacting_bonds": ["Si–I 2.43 Å, order 1.12"], "charges_e": ["Si +0.19"], "dipole_D": 1.35, "symmetry_number": 1}}, "reaction_enthalpy_at_298_K_kJ_mol": {"ωB97M-V": -10.7, "PW6B95-D3(BJ)": 12.4, "PBE0-D3(BJ)": 2.3, "r²SCAN-D4": 5.8, "CCSD(T)": 7.1, "range": "23.1 kJ/mol, of values near zero", "signs": "differ"}, "of_which_zero_point_kJ_mol": 2.6, "reaction_entropy_at_298_K_J_mol_K": 25.2, "ωB97M-V_reaction_free_energy_at_1_bar_kJ_mol": {"100 °C": -20.2, "200 °C": -22.9, "300 °C": -25.7, "400 °C": -28.4}, "paths": [{"whole_spin": "singlet", "tries": 192, "path": "The lowest found. A lower one may exist.", "stages": [{"saddle_between": "the reactants' complex and the products' complex, by descents in DFT", "imaginary_mode_cm-1": "142i", "enthalpy_over_the_free_reactants_at_298_K_kJ_mol": {"ωB97M-V": 48.9, "PW6B95-D3(BJ)": 40.7, "PBE0-D3(BJ)": 39.8, "r²SCAN-D4": 59.9, "range": "20.1 kJ/mol, 42% of their mean size", "signs": "agree"}, "of_which_zero_point_kJ_mol": 4.8, "entropy_at_298_K_J_mol_K": -171.6, "parting": ["Nb–I 2.91 Å, order 0.67", "Si–H 1.78 Å, order 0.28"], "forming": ["Nb–H 1.75 Å, order 0.59", "Si–I 2.65 Å, order 0.69"], "other_bonds_between_the_two": ["Nb–Si 3.33 Å, order 0.22"], "charge_on_the_first_reactants_atoms_e": 0.08, "structure_Å": "Nb 0.00 0.00 0.00; I 0.39 0.07 -2.88; I -2.11 1.52 -0.34; I 2.00 1.66 -0.15; I 1.10 -2.41 -0.11; I -0.30 -0.15 2.57; Si -0.29 -3.18 -4.00; H -0.25 -2.41 -5.28; H -1.00 -4.47 -4.21; H 1.10 -3.45 -3.56; Si -1.35 -1.87 -2.41; H -1.82 -2.80 -1.34; H -2.53 -1.12 -2.91; H -1.18 -0.92 -0.91"}]}], "rates": {"°C": [100, 200, 300, 400], "log10_rate_constant_cm3_per_molecule_and_s": {"ωB97M-V": [-22.3, -20.8, -19.7, -19.0], "PW6B95-D3(BJ)": [-21.2, -19.8, -19.0, -18.3], "PBE0-D3(BJ)": [-21.0, -19.7, -18.9, -18.3], "r²SCAN-D4": [-23.8, -22.0, -20.7, -19.8], "range": [2.8, 2.3, 1.8, 1.5]}, "ωB97M-V_log10_chance_per_collision": [-12.8, -11.3, -10.3, -9.6], "ωB97M-V_limited_at_300_°C_by": "a saddle", "ωB97M-V_tunnelling_factor_at_the_highest_saddle": [1.0, 1.0, 1.0, 1.0]}, "run_times": ["search over shapes, conformers and spins, with the learned potential OrbMol-v2, 4 runs (6 to 8 atoms): 12 to 17 s each on 4 vCPUs (AMD EPYC, Intel Xeon).", "ωB97X-D3(BJ) relaxations and vibrations, and single points in four functionals, in PySCF, 2 runs (6 atoms): 525 to 2,190 s each on 8 vCPUs (AMD EPYC).", "ωB97X-D3(BJ) relaxations and vibrations, and single points in four functionals, in PySCF, 2 runs (8 atoms): 60 to 202 s each on 4 vCPUs (AMD EPYC).", "search for a reaction's path, with the learned potential OrbMol-v2, 2 runs (14 atoms): 319 to 598 s each on 16 vCPUs (AMD EPYC).", "ωB97X-D3(BJ) saddle search and vibrations, and single points in four functionals, in PySCF (14 atoms): 10,596 s on 16 vCPUs (AMD EPYC).", "CCSD(T) in a triple-zeta basis, and MP2 in that and a quadruple-zeta one, in PySCF (6 atoms): 2,899 s on 32 vCPUs (AMD EPYC).", "CCSD(T) in a triple-zeta basis, and MP2 in that and a quadruple-zeta one, in PySCF (8 atoms): 59 s on 4 vCPUs (AMD EPYC).", "CCSD(T) in a triple-zeta basis, and MP2 in that and a quadruple-zeta one, in PySCF (6 atoms): 1,899 s on 16 vCPUs (Intel Xeon).", "CCSD(T) in a triple-zeta basis, and MP2 in that and a quadruple-zeta one, in PySCF (8 atoms): 237 s on 8 vCPUs (AMD EPYC)."]}